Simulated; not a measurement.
{"series": "Pairs of an interstitial H with a defect between the sites in 4H-SiC, at the charge -1", "what_changes": "the partner", "about": "These values are gathered from the members' own records, and the series may have further members that aren't given here. A pair of members is compared in the methods that have both. The methods disagree on it if two put it in opposite orders, each by more than any stated margin, and it's otherwise too close to tell if one is within that margin. Signs are counted likewise. A percentage is null where the mean size is within the margin. Agreement between methods doesn't show that they're right.", "quantities": [{"quantity": "the relaxation volume with the Fermi level tied to the valence band's edge, in Å³", "methods_and_checks": ["Plane-wave PAW DFT, from supercells' stresses, with each method on its own lattice. Against measurements, and as a share of their mean size, HSE06 missed the volumes of 12 dopants in Si, Ge, GaAs and diamond by 20% on average, the pressure shifts of 16 levels in Si, Ge, GaAs and InP by 19%, and the traceless dipoles of 6 defects in Si and diamond by 26%, with every clear sign right. Most of those levels' shifts are largely the band's own. No other host was checked, and so no oxide or nitride."], "members": [{"member": "an interstitial C", "HSE06": 13.4, "DD-r²SCAN": 13.8, "r²SCAN": 13.9}, {"member": "an interstitial O", "HSE06": 12.5, "DD-r²SCAN": 12.6, "r²SCAN": 12.7}], "agreement": {"margin": 0.7, "all methods": {"on_each_member's_sign": {"agree": 2, "disagree": 0}, "on_each_pair's_order": {"agree": 1, "disagree": 0}}, "DD-r²SCAN against HSE06": {"on_each_member's_sign": {"agree": 2, "disagree": 0}, "on_each_pair's_order": {"agree": 1, "disagree": 0}, "mean_difference": 0.25, "mean_absolute_difference_as_percent_of_the_mean_size": 1.9, "mean_absolute_difference_in_changes_between_members_as_percent_of_their_mean_size": 33.3}, "r²SCAN against HSE06": {"on_each_member's_sign": {"agree": 2, "disagree": 0}, "on_each_pair's_order": {"agree": 1, "disagree": 0}, "mean_difference": 0.35, "mean_absolute_difference_as_percent_of_the_mean_size": 2.7, "mean_absolute_difference_in_changes_between_members_as_percent_of_their_mean_size": 33.3}}}]}